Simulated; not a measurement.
{"material": "Fm-3m Rh(110) on Pnma LaFeO₃(100)", "family": "metals on semiconductors and insulators", "design": {"substrate": "LaFeO3", "film": "Rh", "fit": 1}, "method": "Our DFT code. r²SCAN+rVV10 with PAW at 480 eV and a dipole correction, on two stoichiometric slabs that meet at one interface, in vacuum. A metal's slab is about 12 Å thick, and another's about 18 to 22 Å, or less in the densest crystals. The learned potential PET-MAD, with D3, thins the strained film, relaxes each slab's far face, and searches the placings of a few stored endings. It moves a magnetic metal, and some other magnets, only as a whole, and those thin as a usual metal does. For up to three pairs of endings, DFT then relaxes up to 6 Å on each side of the interface, with the rest of the film rigid, and the same atoms of each slab alone. The values are those of the pair with the highest work of separation less the cost of its two cuts, which is the potential's less what the bare slabs gain in DFT. Band edges are the unstrained bulk crystals' in HSE06, plus spin–orbit shifts from r²SCAN in VASP where an element is as heavy as Cu (in a magnet, only with Se, Br, Te or I). They are lined up by the atoms' potentials in each slab's middle, and followed to the interface along any field there. Where a metal's carriers enter r²SCAN's own bands, they are read just behind the relaxed atoms. The crystals were relaxed once beforehand in VASP's r²SCAN+rVV10, and PET-MAD ranked their faces.", "check_against_measurements": {"summary": "The barriers were compared with published measurements on 249 pairs, whatever face was measured and with a pair's two barriers related by its measured gap, and were 0.45 eV off for electrons and 0.53 for holes (root mean square), with the largest misses on wide gaps. Their differences between two substrates under one metal beat predicting none, though for electrons only narrowly without the gaps of over 5 eV, but those between two metals on one substrate didn't: they were 0.44 eV off against 0.38, though 70% of those measured at 0.2 eV or more had the right sign. The works were compared with those of 62 pairs, mostly from liquid drops on ceramics or glass and then raised by 28% (the median by which the solid metals' calculated surface energies exceed their liquids' measured surface tensions), and were 0.76 J/m² too high on average, most of all on nitrides, SiC and diamond, and their differences were worse than predicting none (1.04 against 0.54 J/m²). The dipole is unchecked. Where two metals' barriers were calculated to differ by 0.65 eV or more, the measured difference was typically a third of that, so a ranking of metals is the calculation's, and may not hold in real contacts. The 25 electron barriers that were calculated at 0.6 eV or less, with 1.5 eV or more for holes, were 0.5 eV too low on average. About a fifth of the library was added after this comparison: most of its magnets, ordered alloys and semimetals, every crystal of over 24 atoms, and those with Pr, Nd or a noble gas. Eleven electron barriers with those metals, seven of them Cr's, were then 0.77 eV off, or 0.43 without Cr on BN, which was 2.2 eV too low. Three more were stopped unfinished.", "properties": {"electron barrier": {"bar": "missed, with an error in a change of substrate of 0.63 eV, against a bar of 0.40 and 1.31 for predicting no change", "least_change_taken_as_resolved": "0.65 eV"}, "hole barrier": {"bar": "missed, with an error in a change of substrate of 0.80 eV, against a bar of 0.40 and 1.71 for predicting no change", "least_change_taken_as_resolved": "0.8 eV"}}, "failed": {"a barrier's change between two metals on one substrate": "an error of 0.44 eV, against a bar of 0.40 and 0.38 for predicting no change", "work of separation": "an error in a change of 1.04 J/m², against a bar of 0.45 and 0.54 for predicting no change"}}, "known_limit": "Against measurements of liquid metals on crystals with a gap, this method's works of separation did worse than predicting no change. They are those of ideal, clean faces, and can be many times the measured ones, above all on diamond, SiC and nitrides.", "no_result": "The electrons did not reach self-consistency.", "run_times": ["structure search with the learned potential PET-MAD and D3 (106 atoms): 217 s on 16 vCPUs (Intel Xeon).", "r²SCAN+rVV10 potentials and edges of a bulk crystal in our DFT code (20 atoms): 11 s on 16 vCPUs (AMD EPYC).", "HSE06 band edges of a bulk crystal in our DFT code (20 atoms): 29 s on 16 vCPUs (AMD EPYC).", "r²SCAN+rVV10 relaxation of a slab in our DFT code, 5 runs (36 to 106 atoms): 30 to 1,203 s each on 16 vCPUs (AMD EPYC).", "r²SCAN+rVV10 single point of a slab in our DFT code, with no result: 6,498 s on 60 vCPUs (AMD EPYC).", "r²SCAN+rVV10 single point of a slab in our DFT code, 3 runs (36 to 70 atoms): 26 to 120 s each on 16 vCPUs (AMD EPYC, Intel Xeon).", "r²SCAN+rVV10 single point of a slab in our DFT code (106 atoms): 519 s on 60 vCPUs (Intel Xeon)."]}